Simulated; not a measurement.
{"formula": "CaIrSiN", "space_group": "P4/nmm", "property": "Bader charges", "method": {"name": "r²SCAN, with Bader's analysis of the density", "program": "our DFT code", "known_error": "In our tests on over 100 crystals, our DFT code's and VASP's mean charges of an element differed by 0.01 e in the median, and by about 0.3 e at most, in perchlorates, where our DFT code's match a calculation with all the electrons."}, "notes": ["A Bader charge is not an oxidation state: in a salt it's usually smaller, and in an alloy it also counts how the atoms share the space.", "Our own script averages the atoms' charges, and gives any maximum of the density on a bond between two like atoms of a non-metal or metalloid to those atoms.", "Electrons between the atoms, as in an electride, count as an atom's unless the density has a maximum there.", "The values leave out spin–orbit coupling."], "structure": {"origin_choice": 2, "cell": {"a": 3.918, "c": 8.265}, "sites": [["Ca", "2c", 0.25, 0.25, 0.3591], ["Ir", "2a", 0.75, 0.25, 0], ["Si", "2c", 0.25, 0.25, 0.8412], ["N", "2c", 0.25, 0.25, 0.6386]], "relaxed_in": "r²SCAN", "starting_structure": "a guess, made by putting other elements into another crystal's structure, and relaxing or resizing it with learned potentials"}, "values": {"mean_charges_e": {"Ca": 1.53, "Ir": -1.65, "Si": 2.26, "N": -2.14}, "mean_basin_volumes_Å3": {"Ca": 13.3, "Ir": 23.1, "Si": 6.4, "N": 20.6}}, "ground_state": {"method": "r²SCAN", "program": "our DFT code", "energy_above_hull_meV_per_atom": 0, "magnetic_order": "none"}, "run_times": {"this_property": ["Our DFT code, r²SCAN single point with Bader charges (8 atoms, 648 k-points): 29 s on 4 vCPUs (AMD EPYC)."]}}